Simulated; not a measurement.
{"series": "Ordered monolayers: R = butyl; bare Co(0001); 4.76 molecules per nm²", "what_changes": "the head", "about": "These values are gathered from the members' own records, and the series may have further members that aren't given here. A pair of members is compared in the methods that have both. The methods disagree on it if two put it in opposite orders, each by more than any stated margin, and it's otherwise too close to tell if one is within that margin. Signs are counted likewise. A percentage is null where the mean size is within the margin. Agreement between methods doesn't show that they're right.", "quantities": [{"quantity": "the energy of the equation, per molecule, in eV", "methods_and_checks": ["Plane-wave PAW DFT in VASP 6.6.1, at 0 K with no vibrations. rev-vdW-DF2 relaxed the structures, and r²SCAN+rVV10, optB88-vdW and BEEF-vdW are single points on those. These calculations missed our marks against measured monolayers, as their changes of work function are off by 69 to 87%, mostly too negative, and their energies are unchecked. A second, harder search of 55 random layers found a packing over 0.1 eV lower for 3 of them, by up to 0.3 eV (16%). It moved their changes of work function, which depend strongly on the packing, by about 0.14 eV (12%) on average, and by up to 1.6 eV."], "members": [{"member": "R–COOH → RCOO* + ½ H₂", "rev-vdW-DF2": -1.33, "r²SCAN+rVV10": -1.38, "optB88-vdW": -1.56, "BEEF-vdW": -1.0}, {"member": "R–C≡CH → RCC* + ½ H₂", "rev-vdW-DF2": -2.36, "r²SCAN+rVV10": -2.24, "optB88-vdW": -2.28, "BEEF-vdW": -1.54}, {"member": "R–NH₂ → RNH₂*", "rev-vdW-DF2": -1.04, "r²SCAN+rVV10": -1.05, "optB88-vdW": -1.17, "BEEF-vdW": -0.68}, {"member": "R–OH → RO* + ½ H₂", "rev-vdW-DF2": -1.0, "r²SCAN+rVV10": -1.08, "optB88-vdW": -1.17, "BEEF-vdW": -0.57}, {"member": "R–PO(OH)₂ → RPO₃* + H₂", "rev-vdW-DF2": -1.69, "r²SCAN+rVV10": -2.19, "optB88-vdW": -1.99, "BEEF-vdW": -1.14}, {"member": "R–PO(OH)₂ → RPO₃H* + ½ H₂", "rev-vdW-DF2": -2.0, "r²SCAN+rVV10": -2.15, "optB88-vdW": -2.24, "BEEF-vdW": -1.37}, {"member": "R–SH → RS* + ½ H₂", "rev-vdW-DF2": -1.97, "r²SCAN+rVV10": -1.95, "optB88-vdW": -2.03, "BEEF-vdW": -1.42}, {"member": "R–SO₃H → RSO₃* + ½ H₂", "rev-vdW-DF2": -1.58, "r²SCAN+rVV10": -1.72, "optB88-vdW": -1.87, "BEEF-vdW": -1.11}], "agreement": {"margin": 0.1, "all methods": {"on_each_member's_sign": {"agree": 8, "disagree": 0}, "on_each_pair's_order": {"agree": 21, "disagree": 1, "too_close_to_tell": 6}}, "r²SCAN+rVV10 against rev-vdW-DF2": {"on_each_member's_sign": {"agree": 8, "disagree": 0}, "on_each_pair's_order": {"agree": 22, "disagree": 1, "too_close_to_tell": 5}, "mean_difference": -0.0988, "mean_absolute_difference_as_percent_of_the_mean_size": 8.2, "mean_absolute_difference_in_changes_between_members_as_percent_of_their_mean_size": 34.3}, "optB88-vdW against rev-vdW-DF2": {"on_each_member's_sign": {"agree": 8, "disagree": 0}, "on_each_pair's_order": {"agree": 24, "disagree": 0, "too_close_to_tell": 4}, "mean_difference": -0.167, "mean_absolute_difference_as_percent_of_the_mean_size": 11.6, "mean_absolute_difference_in_changes_between_members_as_percent_of_their_mean_size": 25.7}, "BEEF-vdW against rev-vdW-DF2": {"on_each_member's_sign": {"agree": 8, "disagree": 0}, "on_each_pair's_order": {"agree": 25, "disagree": 0, "too_close_to_tell": 3}, "mean_difference": 0.517, "mean_absolute_difference_as_percent_of_the_mean_size": 31.9, "mean_absolute_difference_in_changes_between_members_as_percent_of_their_mean_size": 31.9}}}, {"quantity": "the change of work function, in eV", "methods_and_checks": ["Plane-wave PAW DFT in VASP 6.6.1, at 0 K with no vibrations. rev-vdW-DF2 relaxed the structures, and r²SCAN+rVV10, optB88-vdW and BEEF-vdW are single points on those. These calculations missed our marks against measured monolayers, as their changes of work function are off by 69 to 87%, mostly too negative, and their energies are unchecked. A second, harder search of 55 random layers found a packing over 0.1 eV lower for 3 of them, by up to 0.3 eV (16%). It moved their changes of work function, which depend strongly on the packing, by about 0.14 eV (12%) on average, and by up to 1.6 eV."], "members": [{"member": "R–COOH → RCOO* + ½ H₂", "rev-vdW-DF2": -1.63, "r²SCAN+rVV10": -1.66, "optB88-vdW": -1.58, "BEEF-vdW": -1.41}, {"member": "R–C≡CH → RCC* + ½ H₂", "rev-vdW-DF2": -1.37, "r²SCAN+rVV10": -1.46, "optB88-vdW": -1.31, "BEEF-vdW": -1.18}, {"member": "R–NH₂ → RNH₂*", "rev-vdW-DF2": -2.98, "r²SCAN+rVV10": -3.06, "optB88-vdW": -2.98, "BEEF-vdW": -2.87}, {"member": "R–OH → RO* + ½ H₂", "rev-vdW-DF2": -2.09, "r²SCAN+rVV10": -2.13, "optB88-vdW": -2.06, "BEEF-vdW": -1.92}, {"member": "R–PO(OH)₂ → RPO₃* + H₂", "rev-vdW-DF2": -1.85, "r²SCAN+rVV10": -1.89, "optB88-vdW": -1.77, "BEEF-vdW": -1.59}, {"member": "R–PO(OH)₂ → RPO₃H* + ½ H₂", "rev-vdW-DF2": -1.73, "r²SCAN+rVV10": -1.76, "optB88-vdW": -1.69, "BEEF-vdW": -1.54}, {"member": "R–SH → RS* + ½ H₂", "rev-vdW-DF2": -1.9, "r²SCAN+rVV10": -1.97, "optB88-vdW": -1.84, "BEEF-vdW": -1.71}, {"member": "R–SO₃H → RSO₃* + ½ H₂", "rev-vdW-DF2": -0.8, "r²SCAN+rVV10": -0.78, "optB88-vdW": -0.74, "BEEF-vdW": -0.59}], "agreement": {"margin": 0.3, "all methods": {"on_each_member's_sign": {"agree": 8, "disagree": 0}, "on_each_pair's_order": {"agree": 18, "disagree": 0, "too_close_to_tell": 10}}, "r²SCAN+rVV10 against rev-vdW-DF2": {"on_each_member's_sign": {"agree": 8, "disagree": 0}, "on_each_pair's_order": {"agree": 18, "disagree": 0, "too_close_to_tell": 10}, "mean_difference": -0.045, "mean_absolute_difference_as_percent_of_the_mean_size": 2.8, "mean_absolute_difference_in_changes_between_members_as_percent_of_their_mean_size": 5.8}, "optB88-vdW against rev-vdW-DF2": {"on_each_member's_sign": {"agree": 8, "disagree": 0}, "on_each_pair's_order": {"agree": 19, "disagree": 0, "too_close_to_tell": 9}, "mean_difference": 0.0475, "mean_absolute_difference_as_percent_of_the_mean_size": 2.6, "mean_absolute_difference_in_changes_between_members_as_percent_of_their_mean_size": 3.9}, "BEEF-vdW against rev-vdW-DF2": {"on_each_member's_sign": {"agree": 8, "disagree": 0}, "on_each_pair's_order": {"agree": 19, "disagree": 0, "too_close_to_tell": 9}, "mean_difference": 0.193, "mean_absolute_difference_as_percent_of_the_mean_size": 10.7, "mean_absolute_difference_in_changes_between_members_as_percent_of_their_mean_size": 6.9}}}]}